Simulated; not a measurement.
{"formula": "SrLaAg2Ge2", "space_group": "P-3m1", "property": "orbital make-up of the electronic states", "method": {"name": "r²SCAN, with Löwdin's projections of the states", "program": "our DFT code", "known_error": "In our tests on 61 crystals, our DFT code and VASP agreed within 0.05 eV on a centre and 1 point on a share nine times in ten, but another choice of orbitals often changes a share by 10 to 60% of itself, and typically moves a centre by 0.1 eV, or by 0.3 for an early metal's d and 0.7 for a metal's p."}, "notes": ["Our DFT code projects the states on free atoms' orbitals, made orthogonal by Löwdin's method, and our own script averages over energy, so counts and shares are approximate.", "A shell's centre is the mean energy of the middle 80% of its filled states, over all its element's atoms, and its marks are the means around their 10% and 90% points. Its count includes its share of the bonds, so a formally empty shell has one too.", "Energies are from the Fermi level, and states are counted down to −12 eV, or −17 for La 5d, Ge 4s and Ge 4p. A shell may have gaps between its marks, so its centre is a mean and needn't be a level. Weight in a distant band can pull a mark far out, and the centre too.", "Densities of states are of both spins, and are converged to about 5%, except beside narrow peaks and in dips. Those at the Fermi level are averaged over about 0.1 eV, so beside a steep edge they take in its tail.", "The rest of the states lies in shells that aren't named, such as most elements' outer s, or in no orbital, as between the atoms. Most metals' empty p shells aren't projected on, so their neighbours' counts and shares take in part of that weight.", "The empty d shell of Sr is projected on for the shares, and not for the counts.", "The d shells of Sr and La are wide enough to take in part of the neighbours' states, so their weight in the filled states and at the Fermi level can be too high.", "The f shell of La is empty in the free atom, so its count is mixed in from other states, and its weight in the filled states and at the Fermi level depends much on the projection."], "values": {"filled_shells": {"La 5d": {"electrons_per_atom": 2.0, "centre_eV": -2.12, "lower_mark_eV": -7.2, "upper_mark_eV": -0.3}, "La 4f": {"electrons_per_atom": 0.2, "centre_eV": -1.14, "lower_mark_eV": -5.0, "upper_mark_eV": -0.1}, "Ag 4d": {"electrons_per_atom": 9.8, "centre_eV": -4.91, "lower_mark_eV": -5.3, "upper_mark_eV": -4.2}, "Ge 4s": {"electrons_per_atom": 1.5, "centre_eV": -8.04, "lower_mark_eV": -8.7, "upper_mark_eV": -3.6}, "Ge 4p": {"electrons_per_atom": 3.5, "centre_eV": -1.55, "lower_mark_eV": -4.7, "upper_mark_eV": -0.2}}, "states_at_the_fermi_level_per_eV_per_atom": 0.51, "mean_states_per_eV_per_atom_in_ranges_from_the_fermi_level": {"−1.5 to 0 eV": 0.75, "−0.3 to 0 eV": 0.84, "0 to 0.3 eV": 0.36, "0 to 1.5 eV": 0.3}, "shares_at_the_fermi_level_percent": {"Ge 4p": 57, "La 5d": 16, "Sr 4d": 11, "Ag 4d": 7, "La 4f": 3, "Ge 4s": 1, "the rest": 6}, "states_at_the_fermi_level_per_eV_per_atom_of_its_element": {"Sr 4d": 0.32, "La 5d": 0.48, "La 4f": 0.11, "Ag 4d": 0.1, "Ge 4s": 0.011, "Ge 4p": 0.88}}, "structure": {"cell": {"a": 4.497, "c": 8.563}, "sites": [["Sr", "1a", 0, 0, 0], ["La", "1b", 0, 0, 0.5], ["Ag", "2d", "1/3", "2/3", 0.251], ["Ge", "2d", "1/3", "2/3", 0.7314]], "relaxed_in": "r²SCAN", "starting_structure": "a guess, made by putting other elements into another crystal's structure, and relaxing or resizing it with learned potentials"}, "ground_state": {"method": "r²SCAN", "program": "our DFT code", "energy_above_hull_meV_per_atom": 8, "magnetic_order": "none"}, "notes_on_the_results": {"notes": ["Within 1.5 eV of the Fermi level the density of states, per eV and atom and averaged over about 0.1 eV, is highest (1.08) at −0.35 eV. It stays above half of that from −0.88 to −0.03 eV. Within 1.5 eV of the Fermi level it is lowest (0.074) at +0.60 eV."]}, "run_times": {"this_property": ["Our DFT code, r²SCAN single point with density of states, 2 runs (6 atoms, 324 k-points, 2,312-point k-mesh for the density of states): 13 to 15 s each on 16 vCPUs (AMD EPYC).", "Of these, the runs added for the analysis of the shells (methods run: r²SCAN) used 4.0 vCPU-minutes.", "Of these, the runs added for the analysis of the Fermi level (methods run: r²SCAN) used 3.5 vCPU-minutes.", "A calculation may also rest on runs that weren't added for it."]}}